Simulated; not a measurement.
{"formula": "Ba6Y2W3O18", "space_group": "R-3m", "property": "Bader charges", "method": {"name": "r²SCAN, with Bader's analysis of the density", "program": "our DFT code", "known_error": "In our tests on over 100 crystals, our DFT code's and VASP's mean charges of an element differed by 0.01 e in the median, and by about 0.3 e at most, in perchlorates, where our DFT code's match a calculation with all the electrons."}, "notes": ["Sites are numbered by element in the order of the structure's list, and are given only where an element's atoms differ by 0.05 e or more.", "A Bader charge is not an oxidation state: in a salt it's usually smaller, and in an alloy it also counts how the atoms share the space.", "Our own script averages the atoms' charges, and gives any maximum of the density on a bond between two like atoms of a non-metal or metalloid to those atoms.", "The values leave out spin–orbit coupling.", "The remaining notes are on the crystal's structure and ground state.", "In a wide-gap oxide of Ti, V, Nb, Ta, Mo or W, the gap in r²SCAN is typically 0 to 15% below the measured edge of absorption, by our tests."], "values": {"mean_charges_e": {"Ba": 1.61, "Y": 2.2, "W": 3.12, "O": -1.3}, "charges_of_unlike_sites_e": {"O1": -1.38, "O2": -1.32, "O3": -1.21}, "mean_basin_volumes_Å3": {"Ba": 22.6, "Y": 11.9, "W": 8.6, "O": 13.6}}, "structure": {"cell": {"a": 5.894, "c": 42.906}, "sites": [["Ba", "6c", 0, 0, 0.0884], ["Ba", "6c", 0, 0, 0.1872], ["Ba", "6c", 0, 0, 0.3639], ["Y", "6c", 0, 0, 0.2752], ["W", "3a", 0, 0, 0], ["W", "6c", 0, 0, 0.4491], ["O", "18h", 0.1531, 0.8469, 0.4186], ["O", "18h", 0.1546, 0.8454, 0.9743], ["O", "18h", 0.1579, 0.8421, 0.5302]], "relaxed_in": "r²SCAN", "starting_structure": "a guess, made by putting other elements into another crystal's structure, and relaxing or resizing it with learned potentials"}, "ground_state": {"method": "r²SCAN", "program": "our DFT code", "energy_above_hull_meV_per_atom": 0, "magnetic_order": "none"}, "run_times": {"this_property": ["Our DFT code, r²SCAN single point with Bader charges (29 atoms, 100 k-points): 14 s on 16 vCPUs (AMD EPYC)."]}}